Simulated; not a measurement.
{"series": "Core-level shifts of S in β-Ga₂O₃", "what_changes": "its site, its partner and the charge", "about": "These values are gathered from the members' own records, and the series may have further members that aren't given here. A pair of members is compared in the methods that have both. The methods disagree on it if two put it in opposite orders, each by more than any stated margin, and it's otherwise too close to tell if one is within that margin. Signs are counted likewise. A percentage is null where the mean size is within the margin. Agreement between methods doesn't show that they're right.", "quantities": [{"quantity": "its S 2p shift, against the line of S_O(0) in the same crystal, in eV", "methods_and_checks": ["Each is a ΔSCF shift in VASP, with a whole core hole, on r²SCAN's structure in a cell of 170 sites, and is positive for a higher binding energy. A small v is a vacancy. This method missed its lab check: r²SCAN's shifts of hosts' atoms were a mean 56% off those measured for the same bonds at surfaces, at interfaces and in films, mostly too large at charged defects and too small at neutral ones, and its shifts of guests were 89% off. That of Si–H in silicon had the wrong sign, and no metal's line was checked. In our tests on a few gas molecules, the frozen core of this PAW file for S made S 2p shifts about 6% larger than all-electron ΔSCF's in PySCF."], "members": [{"member": "Be_Ga–S_O(+1)", "note": "The S has 1 O at 1.71 Å, 1 Be at 2.14 Å and 2 Ga at 2.34 to 2.61 Å. The site of Ga that holds Be is of kind 1 of 2, which has 4 O at 1.84 to 1.87 Å in the perfect crystal. The site of O that holds S is of kind 3 of 3, which has 3 Ga at 1.84 to 1.94 Å in the perfect crystal.", "r²SCAN": 2.19, "HSE06": 2.3, "PBEsol": 2.04}, {"member": "Be_Ga–S_O(+3)", "note": "The S has 2 O at 1.58 to 1.59 Å, 1 Be at 2.12 Å and 1 Ga at 2.48 Å. The empty site of O is of kind 1 of 3, which has 4 Ga at 1.87 to 2.07 Å in the perfect crystal. The site of Ga that holds Be is of kind 2 of 2, which has 6 O at 1.94 to 2.07 Å in the perfect crystal.", "r²SCAN": 5.67, "HSE06": 5.83, "PBEsol": 5.31}, {"member": "Be_Ga–S_O(-1)", "note": "The S has 1 Be at 2.13 Å and 2 Ga at 2.25 to 2.26 Å. The site of Ga that holds Be is of kind 1 of 2, which has 4 O at 1.84 to 1.87 Å in the perfect crystal. The site of O that holds S is of kind 3 of 3, which has 3 Ga at 1.84 to 1.94 Å in the perfect crystal.", "r²SCAN": -1.03, "HSE06": -1.04, "PBEsol": -0.97}, {"member": "C_O–S_O(0)", "note": "The S has 1 C at 1.78 Å and 3 Ga at 2.23 to 2.29 Å. The site of O that holds C is of kind 2 of 3, which has 3 Ga at 1.84 to 1.94 Å in the perfect crystal. The site of O that holds S is of kind 2 of 3, which has 3 Ga at 1.84 to 1.94 Å in the perfect crystal.", "r²SCAN": 1.87, "HSE06": 1.9, "PBEsol": 1.77}, {"member": "Cl_O–S_O(+1)", "note": "The S has 3 Ga at 2.18 to 2.29 Å and 2 O at 2.81 Å. The site of O that holds S is of kind 3 of 3, which has 3 Ga at 1.84 to 1.94 Å in the perfect crystal. The site of O that holds Cl is of kind 3 of 3, which has 3 Ga at 1.84 to 1.94 Å in the perfect crystal.", "r²SCAN": 0.37, "HSE06": 0.38, "PBEsol": 0.37}, {"member": "F_O–S_O(+1)", "note": "The S has 3 Ga at 2.18 to 2.31 Å, 1 F at 2.80 Å and 1 O at 2.82 Å. The site of O that holds S is of kind 3 of 3, which has 3 Ga at 1.84 to 1.94 Å in the perfect crystal. The site of O that holds F is of kind 3 of 3, which has 3 Ga at 1.84 to 1.94 Å in the perfect crystal.", "r²SCAN": 0.37, "HSE06": 0.37, "PBEsol": 0.36}, {"member": "Li_Ga–S_O(+2)", "note": "The S has 2 O at 1.60 Å, 1 Li at 2.30 Å and 1 Ga at 2.41 Å. The empty site of Ga is of kind 2 of 2, which has 6 O at 1.94 to 2.07 Å in the perfect crystal. The empty site of O is of kind 1 of 3, which has 4 Ga at 1.87 to 2.07 Å in the perfect crystal.", "r²SCAN": 5.16, "HSE06": 5.31, "PBEsol": 4.82}, {"member": "Li_Ga–S_O(-2)", "note": "The S has 2 Ga at 2.24 Å, 1 Li at 2.27 Å and 2 O at 2.86 to 2.87 Å. The site of O that holds S is of kind 3 of 3, which has 3 Ga at 1.84 to 1.94 Å in the perfect crystal. The site of Ga that holds Li is of kind 1 of 2, which has 4 O at 1.84 to 1.87 Å in the perfect crystal.", "r²SCAN": -1.6, "HSE06": -1.62, "PBEsol": -1.51}, {"member": "Li_Ga–S_O(0)", "note": "The S has 1 O at 1.73 Å, 2 Ga at 2.29 to 2.52 Å and 1 Li at 2.52 Å. The empty site of Ga is of kind 1 of 2, which has 4 O at 1.84 to 1.87 Å in the perfect crystal. The site of O that holds S is of kind 3 of 3, which has 3 Ga at 1.84 to 1.94 Å in the perfect crystal.", "r²SCAN": 1.3, "HSE06": 1.37, "PBEsol": 1.19}, {"member": "Mg_Ga–S_O(+1)", "note": "The S has 1 O at 1.70 Å, 2 Ga at 2.24 to 2.38 Å and 1 Mg at 2.68 Å. The site of Ga that holds Mg is of kind 2 of 2, which has 6 O at 1.94 to 2.07 Å in the perfect crystal. The site of O that holds S is of kind 3 of 3, which has 3 Ga at 1.84 to 1.94 Å in the perfect crystal.", "r²SCAN": 2.61, "HSE06": 2.72, "PBEsol": 2.42}, {"member": "Mg_Ga–S_O(+3)", "note": "The S has 2 O at 1.60 to 1.61 Å, 1 Ga at 2.37 Å and 1 Mg at 2.50 Å. The empty site of O is of kind 3 of 3, which has 3 Ga at 1.84 to 1.94 Å in the perfect crystal. The site of Ga that holds Mg is of kind 2 of 2, which has 6 O at 1.94 to 2.07 Å in the perfect crystal.", "r²SCAN": 5.66, "HSE06": 5.83, "PBEsol": 5.27}, {"member": "N_O–S_O(+1)", "note": "The S has 1 N at 1.73 Å and 3 Ga at 2.26 to 2.31 Å. The site of O that holds N is of kind 2 of 3, which has 3 Ga at 1.84 to 1.94 Å in the perfect crystal. The site of O that holds S is of kind 2 of 3, which has 3 Ga at 1.84 to 1.94 Å in the perfect crystal.", "r²SCAN": 2.87, "HSE06": 2.94, "PBEsol": 2.71}, {"member": "N_O–S_O(+3)", "note": "The S has 1 N at 1.62 Å, 1 O at 1.66 Å and 2 Ga at 2.36 to 2.46 Å. The empty site of O is of kind 3 of 3, which has 3 Ga at 1.84 to 1.94 Å in the perfect crystal. The site of O that holds N is of kind 3 of 3, which has 3 Ga at 1.84 to 1.94 Å in the perfect crystal.", "r²SCAN": 4.92, "HSE06": 5.07, "PBEsol": 4.61}, {"member": "N_O–S_O(-1)", "note": "The S has 3 Ga at 2.16 to 2.31 Å. The site of O that holds N is of kind 1 of 3, which has 4 Ga at 1.87 to 2.07 Å in the perfect crystal. The site of O that holds S is of kind 3 of 3, which has 3 Ga at 1.84 to 1.94 Å in the perfect crystal.", "r²SCAN": -0.67, "HSE06": -0.69, "PBEsol": -0.65}, {"member": "S_O(+2)", "note": "The S has 1 O at 1.69 Å and 3 Ga at 2.25 to 2.68 Å. The site of O that holds S is of kind 3 of 3, which has 3 Ga at 1.84 to 1.94 Å in the perfect crystal.", "r²SCAN": 2.99, "HSE06": 3.11, "PBEsol": 2.79}, {"member": "S_O(+4)", "note": "The S has 2 O at 1.58 to 1.59 Å and 2 Ga at 2.39 to 2.40 Å. The empty site of O is of kind 3 of 3, which has 3 Ga at 1.84 to 1.94 Å in the perfect crystal. In the search for starts, the same atoms had a lower state as another defect, so this one is metastable.", "r²SCAN": 6.17, "HSE06": 6.34, "PBEsol": 5.77}, {"member": "S_O–Ga_i(+1)", "note": "The S has 4 Ga at 2.25 to 2.31 Å and 3 O at 2.85 to 2.90 Å. The empty site of Ga is of kind 2 of 2, which has 6 O at 1.94 to 2.08 Å in the perfect crystal. The site of O that holds S is of kind 3 of 3, which has 3 Ga at 1.84 to 1.94 Å in the perfect crystal.", "r²SCAN": 0.71, "HSE06": 0.71, "PBEsol": 0.69}, {"member": "S_O–Ga_i(+3)", "note": "The S has 4 Ga at 2.22 to 2.59 Å and 4 O at 2.85 to 2.87 Å. A list of an atom's neighbours stops at twelve or fourteen, and may skip mere contacts, so more atoms can lie within its range of lengths. The empty site of Ga is of kind 1 of 2, which has 4 O at 1.84 to 1.87 Å in the perfect crystal. The site of O that holds S is of kind 3 of 3, which has 3 Ga at 1.84 to 1.94 Å in the perfect crystal.", "r²SCAN": 1.01, "HSE06": 1.02, "PBEsol": 0.99}, {"member": "S_O–H_i(+1)", "note": "The S has 3 Ga at 2.19 to 2.30 Å and 1 O at 2.83 Å. The site of O that holds S is of kind 3 of 3, which has 3 Ga at 1.84 to 1.94 Å in the perfect crystal.", "r²SCAN": 0.43, "HSE06": 0.43, "PBEsol": 0.42}, {"member": "S_O–Li_i(+1)", "note": "The S has 3 Ga at 2.17 to 2.29 Å and 1 O at 2.81 Å. The site of O that holds S is of kind 3 of 3, which has 3 Ga at 1.84 to 1.94 Å in the perfect crystal.", "r²SCAN": 0.34, "HSE06": 0.35, "PBEsol": 0.34}, {"member": "S_O–O_i(0)", "note": "The S has 1 O at 1.55 Å and 3 Ga at 2.25 to 2.30 Å. The site of O that holds S is of kind 3 of 3, which has 3 Ga at 1.84 to 1.94 Å in the perfect crystal.", "r²SCAN": 2.51, "HSE06": 2.57, "PBEsol": 2.34}, {"member": "S_O–S_O(+2)", "note": "The S has 1 S at 2.06 Å and 3 Ga at 2.27 to 2.60 Å. The site of O that holds S is of kind 3 of 3, which has 3 Ga at 1.84 to 1.94 Å in the perfect crystal. The site of O that holds S is of kind 3 of 3, which has 3 Ga at 1.84 to 1.94 Å in the perfect crystal.", "r²SCAN": 2.47, "HSE06": 2.56, "PBEsol": 2.28}, {"member": "S_O–Zn_Ga(+1)", "note": "The S has 1 O at 1.71 Å, 2 Ga at 2.24 to 2.38 Å and 1 Zn at 2.65 Å. The site of O that holds S is of kind 3 of 3, which has 3 Ga at 1.84 to 1.94 Å in the perfect crystal. The site of Ga that holds Zn is of kind 2 of 2, which has 6 O at 1.94 to 2.07 Å in the perfect crystal.", "r²SCAN": 2.54, "HSE06": 2.7, "PBEsol": 2.35}, {"member": "S_O–Zn_Ga(+3)", "note": "The S has 2 O at 1.59 Å, 1 Zn at 2.31 Å and 1 Ga at 2.45 Å. The empty site of Ga is of kind 2 of 2, which has 6 O at 1.94 to 2.08 Å in the perfect crystal. The empty site of O is of kind 1 of 3, which has 4 Ga at 1.87 to 2.07 Å in the perfect crystal.", "r²SCAN": 5.69, "HSE06": 5.85, "PBEsol": 5.31}, {"member": "S_O–Zn_Ga(-1)", "note": "The S has 1 Zn at 2.21 Å, 2 Ga at 2.25 Å and 4 O at 2.85 to 2.86 Å. The site of O that holds S is of kind 3 of 3, which has 3 Ga at 1.84 to 1.94 Å in the perfect crystal. The site of Ga that holds Zn is of kind 1 of 2, which has 4 O at 1.84 to 1.87 Å in the perfect crystal.", "r²SCAN": -0.76, "HSE06": -0.78, "PBEsol": -0.71}, {"member": "S_O–v_Ga(-3)", "note": "The S has 2 Ga at 2.23 Å and 1 O at 2.88 Å. The empty site of Ga is of kind 1 of 2, which has 4 O at 1.84 to 1.87 Å in the perfect crystal. The empty site of Ga is of kind 1 of 2, which has 4 O at 1.84 to 1.87 Å in the perfect crystal. The empty site of Ga is of kind 1 of 2, which has 4 O at 1.84 to 1.87 Å in the perfect crystal. The site of O that holds S is of kind 3 of 3, which has 3 Ga at 1.84 to 1.94 Å in the perfect crystal.", "r²SCAN": -2.0, "HSE06": -2.02, "PBEsol": -1.9}, {"member": "S_O–v_O(+2)", "note": "The S has 4 Ga at 2.23 to 2.85 Å and 4 O at 2.81 to 2.85 Å. The empty site of O is of kind 1 of 3, which has 4 Ga at 1.87 to 2.07 Å in the perfect crystal. The site of O that holds S is of kind 3 of 3, which has 3 Ga at 1.84 to 1.94 Å in the perfect crystal.", "r²SCAN": 0.94, "HSE06": 0.95, "PBEsol": 0.91}, {"member": "S_O–v_O(0)", "note": "The S has 3 Ga at 2.23 to 2.27 Å and 4 O at 2.84 to 2.87 Å. The empty site of O is of kind 2 of 3, which has 3 Ga at 1.84 to 1.94 Å in the perfect crystal. The site of O that holds S is of kind 3 of 3, which has 3 Ga at 1.84 to 1.94 Å in the perfect crystal.", "r²SCAN": -0.34, "HSE06": -0.35, "PBEsol": -0.31}], "agreement": {"margin": 0.1, "all methods": {"on_each_member's_sign": {"agree": 28, "disagree": 0}, "on_each_pair's_order": {"agree": 361, "disagree": 0, "too_close_to_tell": 17}}, "HSE06 against r²SCAN": {"on_each_member's_sign": {"agree": 28, "disagree": 0}, "on_each_pair's_order": {"agree": 362, "disagree": 0, "too_close_to_tell": 16}, "mean_difference": 0.0614, "mean_absolute_difference_as_percent_of_the_mean_size": 2.9, "mean_absolute_difference_in_changes_between_members_as_percent_of_their_mean_size": 3.0}, "PBEsol against r²SCAN": {"on_each_member's_sign": {"agree": 28, "disagree": 0}, "on_each_pair's_order": {"agree": 361, "disagree": 0, "too_close_to_tell": 17}, "mean_difference": -0.121, "mean_absolute_difference_as_percent_of_the_mean_size": 6.3, "mean_absolute_difference_in_changes_between_members_as_percent_of_their_mean_size": 6.6}}}]}